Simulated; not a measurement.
{"property": "ideal shear strength", "host": "TaN", "host_structure": "rock-salt", "load": "shear on (1 1 1) along [1 1 -2]", "series": ["Ideal strengths of rock-salt TaN", "The ideal strength of rock-salt crystals in shear on (1 1 1) along [1 1 -2]"], "definition": "The crystal's (1 1 1) planes, whose normal is z, are sheared evenly towards [1 1 -2], which is x, with its atoms and the other five stresses relaxed. The ideal strength is the first peak of the true stress against the engineering strain, along a path that keeps the cell's periodicity and the symmetry that the load leaves. It is an upper bound for a crystal with no defects, and real ones usually fail far below it.", "method": "r²SCAN, PBEsol and RPBE each relaxed the crystal and followed its own path, in VASP 6.6.1 (a patched build), in a cell of 2 atoms with 6,859 k-points and Methfessel–Paxton smearing of 0.2 eV. All values are from plane waves to 600 eV and the PAW datasets Ta_sv_GW and N_GW_new. Stresses were corrected for the basis's Pulay stress. An optimiser of ours relaxed whatever the load's symmetry leaves free, until what was left should change the stress by about 1% or 0.02 GPa, though a point, even the peak, can be some 6% high where the crystal is about to give way. The highest point was then nudged, within that symmetry, and relaxed again more tightly. A fall of under 2% or 0.12 GPa isn't counted as a peak. The peak is the highest calculated point, so its strain can be off by half a step, and its stress can be about 2% low. The runs had no spin, and at the highest stress a start from parallel moments found no lower state. There is no spin–orbit coupling, zero-point motion or temperature.", "known_errors": "On the cases calculated so far, the main method missed its check against published measurements, most of them taken from abstracts or at second hand: a crystal's lowest limit in shear differed from the stress at an indenter's first pop-in by 38% (1.9 GPa) at the median of 22 crystals, and was the higher in 12, and the order was right in 83% of the pairs whose measurements differ by over 30%. In a sample of cases, a finer k-mesh with less smearing moved most peaks by under 1%, but several metals' by up to 7%. Where a curve pauses, the mesh can also decide whether that pause counts as the first peak, and so change the value severalfold. Single points in a second code, our DFT code, on the same structures gave most peak stresses within 2%, and all over 1 GPa within 6%. A metal's first slope is less certain than its peak. ", "doubts": ["Some of these results are doubtful; see the notes after them."], "peak_stress_GPa": {"r2SCAN": 8.1, "PBEsol": 10.7, "RPBE": 8.51}, "agreement": "The methods span 2.6 GPa, or 29% of their mean size.", "strain_at_the_peak_percent": {"r2SCAN": 8.8, "PBEsol": 9.6, "RPBE": 9.6}, "how_the_path_ends": {"r2SCAN, PBEsol and RPBE": "The stress passes through a smooth peak."}, "earlier_instability": "Whether a distortion that the path forbids sets in earlier wasn't tested.", "peak_stress_over_modulus_under_this_load_r2SCAN": 0.077, "unstrained_crystal": {"space_group": "Fm-3m (225)", "conventional_cell_to_which_the_indices_refer": {"r2SCAN": {"a_ang": 4.396}, "PBEsol": {"a_ang": 4.377}, "RPBE": {"a_ang": 4.439}}, "modulus_under_this_load_from_the_elastic_constants_r2SCAN_GPa": 105, "the_same_from_a_parabola_through_the_path's_first_three_points_r2SCAN_GPa": 101, "structure_r2SCAN": {"cell_ang": [[-0.897, 1.554, 2.538], [-0.897, -1.554, 2.538], [1.795, 0.0, 2.538]], "atoms_ang": ["Ta 0.000 0.000 0.000", "N 0.000 0.000 3.807"]}}, "path_r2SCAN": {"columns": ["strain_percent", "stress_GPa", "energy_meV_per_atom", "volume_change_percent", "strain_along_z_percent", "the_Ta–N_bond_that_stretches_most_ang"], "rows": ["0.0 | 0.0 | 0.0 | 0.0 | 0.0 | 2.198", "1.4 | 1.45 | 0.7 | 0.0 | 0.0 | 2.201", "3.5 | 3.75 | 4.2 | 0.0 | 0.0 | 2.206", "7.0 | 6.8 | 16.4 | 0.2 | 0.4 | 2.217", "8.8 | 8.1 | 24.9 | 0.3 | 0.9 | 2.225", "9.6 | 7.97 | 29.4 | 0.4 | 1.3 | 2.228", "10.5 | 7.1 | 33.6 | 0.4 | 1.9 | 2.231"]}, "path_PBEsol_strain_percent_and_stress_GPa": "0.0 0.0; 1.4 1.76; 3.5 4.56; 7.0 8.43; 8.8 10.3; 9.6 10.7; 10.5 10.5; 14.0 9.15", "path_RPBE_strain_percent_and_stress_GPa": "0.0 0.0; 1.4 1.45; 3.5 3.74; 7.0 6.83; 8.8 8.25; 9.6 8.51; 10.5 8.22; 14.0 6.64", "at_the_highest_stress_r2SCAN": {"space_group": "C2/m (12)", "stresses_xx_yy_zz_yz_xz_xy_GPa_tension_positive": [0.0, -0.01, 0.0, 0.0, 8.1, 0.0], "bonds_in_the_cell_with_their_lengths_unstrained_and_here_ang": ["4 Ta–N: 2.20 to 2.22", "2 Ta–N: 2.20 to 2.17"], "structure": {"cell_ang": [[-0.706, 1.493, 2.561], [-0.706, -1.493, 2.561], [2.079, 0.0, 2.561]], "atoms_ang": ["Ta 0.000 0.000 0.000", "N 0.333 0.000 3.842"]}}, "notes_on_the_results": {"doubts": ["In r²SCAN this structure is unstable, or nearly so, even with no load: its lowest phonon is 9.84i THz at q = (1, 0, 0), and its stiffness's least eigenvalue 45 GPa. So the values are those of a crystal that may distort only as far as its cell and symmetry allow."]}, "run_times": ["r²SCAN relaxation of the crystal, in VASP (2 atoms): 257 s on 16 vCPUs (AMD EPYC).", "r²SCAN relaxations along the path, in VASP, 2 runs (2 atoms): 502 to 1,248 s each on 16 vCPUs (AMD EPYC).", "r²SCAN single point at the peak, and a trial of moments, in VASP (2 atoms): 470 s on 16 vCPUs (AMD EPYC).", "r²SCAN phonons and stiffness of the unstrained crystal, in VASP (32 atoms): 1,301 s on 32 vCPUs (AMD EPYC).", "PBEsol relaxation of the crystal, in VASP (2 atoms): 36 s on 16 vCPUs (AMD EPYC).", "PBEsol relaxations along the path, in VASP (2 atoms): 767 s on 16 vCPUs (AMD EPYC).", "RPBE relaxation of the crystal, in VASP (2 atoms): 27 s on 16 vCPUs (AMD EPYC).", "RPBE relaxations along the path, in VASP (2 atoms): 720 s on 16 vCPUs (AMD EPYC)."]}